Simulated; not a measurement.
{"material": "I4₁/a SrMoO₄(101) on Fm-3m Li₂O(111)", "family": "junctions of semiconductors and insulators", "design": {"substrate": "Li2O", "film": "SrMoO4", "fit": 1}, "method": "One abrupt interface between two stoichiometric slabs in vacuum, at 0 K, with the film strained to the substrate. Indices are on the axes of each space group's standard setting. Each crystal was relaxed beforehand in r²SCAN+rVV10 in VASP. The learned potential PET-MAD ranked its faces and endings, and with D3 chose the arrangement, and but for magnetic metals and some other magnets set the film's thinning and inner displacements and each slab's far face, which DFT holds as they are. r²SCAN+rVV10 in our DFT code (PAW, 480 eV, dipole correction) relaxed up to 6 Å on each side of the interface, and the same atoms of each slab alone, for up to three pairs of endings. The values are those of the pair with the highest work of separation less the cost of its two cuts, which is the potential's less what the bare slabs gain in DFT. Band edges are those of the unstrained bulk crystals in HSE06, plus any spin–orbit shift from r²SCAN in VASP, lined up by the atoms' potentials in each slab's middle, and followed to the interface along any field there.", "check_against_measurements": {"summary": "The valence offsets were compared with published measurements on 103 pairs, whatever face was measured, and the conduction offsets on 40, many of them derived from measured gaps. They were 0.91 and 0.93 eV off (root mean square). Half of the valence offsets were within 0.38 eV, but 19 missed by over 1 eV, and the worst by 3.9 eV. Sorted afterwards, those with a face that is said to be made neutral by a partly filled plane, or with a warning of a field, did no better than predicting no change, and those with a gap of over 6 eV were about 1.2 eV off. The work and the dipole are unchecked. About a fifth of the library was added after this comparison: most of its magnets, ordered alloys and semimetals, every crystal of over 24 atoms, and those with Pr, Nd or a noble gas.", "properties": {"valence offset": {"bar": "missed, with a mean error in a change of 0.92 eV, against a bar of 0.35 and 1.76 for predicting no change", "least_change_taken_as_resolved": "0.95 eV"}, "conduction offset": {"bar": "missed, with a mean error in a change of 0.70 eV, against a bar of 0.35 and 1.42 for predicting no change", "least_change_taken_as_resolved": "0.95 eV"}}}, "known_limit": "Our DFT code often warns that a k-mesh, which is shifted off Γ, lacks the crystal's symmetry. For 107 bulk crystals with that warning, the HSE06 gaps were within 0.1 eV of VASP's. Its effect on the slabs is untested.", "warnings": ["Nothing tests how far the two crystals would react in time, or whether this interface could be grown. Other faces, endings or oxygen contents can give very different values."], "caution": "Some of these results are doubtful; see the notes after them.", "substrate": {"formula": "Li2O", "space_group": "Fm-3m", "lattice_lengths_A": [4.565, 4.565, 4.565], "face": "(111)", "cells_in_the_ending": 1, "outer_planes_before_relaxing": "Li, O at 0.7 Å, Li at 1.3 Å, Li at 2.6 Å", "on_the_relaxed_bare_face": "each element's outermost atom lies at a depth of 0.0 Å for Li and 0.6 Å for O", "hse06_gap_eV": 6.67, "r2scan_rvv10_gap_without_spin_orbit_coupling_eV": 5.72, "spin_orbit_coupling_included": false, "bare_ionisation_energy_eV": 4.97, "bare_electron_affinity_eV": -1.69}, "film": {"formula": "SrMoO4", "space_group": "I4_1/a", "lattice_lengths_A": [5.392, 5.392, 11.893], "face": "(101)", "cells_in_the_ending": 1, "outer_planes_before_relaxing": "SrO, O at 0.5 Å, O at 0.9 Å, MoO at 1.4 Å", "on_the_relaxed_bare_face": "each element's outermost atom lies at a depth of 0.0 Å for O, 0.3 Å for Sr and 1.1 Å for Mo", "note": "The lattice lengths are the unstrained crystal's, and the bare levels the strained film's.", "hse06_gap_eV": 5.18, "r2scan_rvv10_gap_without_spin_orbit_coupling_eV": 4.1, "spin_orbit_coupling_included": true, "bare_ionisation_energy_eV": 6.82, "bare_electron_affinity_eV": 1.64}, "fit": "2 cells of SrMoO₄(101) on 8 of Li₂O(111), with [010] along [1-21], in 72.2 Å² and 264 atoms; the film is strained by +3.7% and −1.1% in the plane and −1.1% along its normal", "values": {"valence_offset_eV": -1.55, "conduction_offset_eV": -3.04, "work_of_separation_J_per_m2": 0.61, "shortest_distance_across_A": 1.96, "interface_dipole_eV": 0.29, "alignment": "staggered (type II), with the lower conduction edge in SrMoO₄ and the higher valence edge in Li₂O"}, "standard_errors": {}, "definitions": {"valence_offset_eV": "The film's valence edge less the substrate's.", "conduction_offset_eV": "The film's conduction edge less the substrate's.", "work_of_separation_J_per_m2": "The energy to part the interface into two relaxed slabs, with the film still strained.", "shortest_distance_across_A": "The shortest distance between an atom of the substrate and one of the film.", "interface_dipole_eV": "How far joining raises the film's levels against the substrate's, from where a common vacuum level puts them."}, "search": ["the learned potential PET-MAD, with D3's dispersion, relaxed 32 placings, and has a work of separation of 0.78 J/m² for this one", "Li₂O ends, before relaxing and in one cell of its face, in Li, O at 0.7 Å, Li at 1.3 Å, Li at 2.6 Å", "SrMoO₄ ends, before relaxing and in one cell of its face, in SrO, O at 0.5 Å, O at 0.9 Å, MoO at 1.4 Å"], "other_endings": [], "bonding": "shortest distance across 1.96 Å (O–Li, the film's atom first); contacts within 1.17 times their covalent radii and 0.7 Å of both atoms' shortest: O–Li 8.3 per nm² at 1.96–2.18 Å, Sr–O 5.5 per nm² at 2.47–2.80 Å, Sr–Li 4.2 per nm² at 2.64–3.20 Å", "structure": {"cell_A": [[0.0, 5.591, 0.0], [-12.911, 0.0, 0.0], [0.0, 0.0, 50.4]], "symbols": "Li O Li Li O Li Li O Li Li O Li Li O Li Li O Li Li O Li Li O Li Li O Li Li O Li Li O Li Li O Li Li O Li Li O Li Li O Li Li O Li Li O Li Li O Li Li O Li Li O Li Li O Li Li O Li Li O Li Li O Li Li O Li Li O Li Li O Li Li O Li Li O Li Li O Li Li O Li Li O Li Li O Li Li O Li Li O Li Li O Li Li O Li Li O Li Li O Li Li O Li Li O Li Li O Li Li O Li Li O Li Li O Li Li O Li Li O Li Li O Li Li O Li Li O Li Li O Li Li O Li Li O Li Li O Li Li O Li Li O Li Sr O O O Mo O O Mo O O O Sr Sr O O O Mo O O Mo O O O Sr Sr O O O Mo O O Mo O O O Sr Sr O O O Mo O O Mo O O O Sr Sr O O O Mo O O Mo O O O Sr Sr O O O Mo O O Mo O O O Sr Sr O O O Mo O O Mo O O O Sr Sr O O O Mo O O Mo O O O Sr", "substrate_atoms": 168, "positions_from_the_learned_potential_A": [[-9.68, 1.86, 6.79], [-11.29, 2.79, 7.42], [-8.06, 0.93, 8.08], [-11.3, 2.79, 9.39], [-8.06, 0.93, 10.05], [-9.68, 1.86, 10.69], [-8.07, 0.93, 12.0], [-9.68, 1.86, 12.66], [-11.3, 2.8, 13.32], [-9.68, 1.86, 14.64], [-11.3, 2.8, 15.29], [-8.07, 0.93, 15.95], [-11.3, 2.8, 17.27], [-8.07, 0.93, 17.93], [-9.68, 1.86, 18.59], [-8.06, 0.95, 19.89], [-9.69, 1.87, 20.52], [-11.31, 2.71, 21.18], [-9.74, 1.95, 22.53], [-9.63, 0.04, 23.05], [-8.31, 1.08, 23.86], [-11.3, 4.66, 6.79], [-12.91, 5.59, 7.42], [-9.68, 3.73, 8.08], [-12.91, 5.59, 9.39], [-9.68, 3.73, 10.05], [-11.3, 4.66, 10.69], [-9.68, 3.73, 12.0], [-11.3, 4.66, 12.66], [0.0, 5.59, 13.32], [-11.3, 4.66, 14.64], [0.0, 5.59, 15.29], [-9.68, 3.73, 15.95], [0.0, 5.59, 17.27], [-9.68, 3.73, 17.93], [-11.3, 4.66, 18.59], [-9.68, 3.72, 19.91], [-11.3, 4.62, 20.54], [-12.86, 5.56, 21.17], [-11.06, 4.57, 22.56], [-11.42, 2.69, 23.16], [-9.46, 3.85, 24.22], [-6.45, 1.86, 6.79], [-8.07, 2.79, 7.42], [-4.84, 0.93, 8.08], [-8.07, 2.79, 9.39], [-4.84, 0.93, 10.05], [-6.45, 1.86, 10.69], [-4.84, 0.93, 12.0], [-6.46, 1.86, 12.66], [-8.07, 2.8, 13.32], [-6.46, 1.86, 14.64], [-8.07, 2.8, 15.29], [-4.84, 0.93, 15.95], [-8.07, 2.8, 17.27], [-4.84, 0.93, 17.93], [-6.46, 1.86, 18.59], [-4.85, 0.95, 19.89], [-6.46, 1.86, 20.55], [-8.06, 2.81, 21.22], [-6.47, 1.86, 22.56], [-6.44, 0.05, 23.39], [-4.64, 1.16, 23.83], [-8.07, 4.66, 6.79], [-9.68, 5.59, 7.42], [-6.45, 3.73, 8.08], [-9.68, 5.59, 9.39], [-6.45, 3.73, 10.05], [-8.07, 4.66, 10.69], [-6.46, 3.73, 12.0], [-8.07, 4.66, 12.66], [-9.68, 5.59, 13.32], [-8.07, 4.66, 14.64], [-9.68, 5.59, 15.29], [-6.46, 3.73, 15.95], [-9.68, 5.59, 17.27], [-6.46, 3.73, 17.93], [-8.07, 4.66, 18.59], [-6.46, 3.74, 19.9], [-8.05, 4.67, 20.54], [-9.65, 0.04, 21.18], [-8.1, 4.69, 22.55], [-8.08, 2.84, 23.14], [-6.48, 3.66, 23.8], [-3.23, 1.86, 6.79], [-4.84, 2.79, 7.42], [-1.61, 0.93, 8.08], [-4.84, 2.79, 9.39], [-1.61, 0.93, 10.05], [-3.23, 1.86, 10.69], [-1.61, 0.93, 12.0], [-3.23, 1.86, 12.66], [-4.84, 2.8, 13.32], [-3.23, 1.86, 14.64], [-4.84, 2.8, 15.29], [-1.61, 0.93, 15.95], [-4.84, 2.8, 17.27], [-1.61, 0.93, 17.93], [-3.23, 1.86, 18.59], [-1.62, 0.92, 19.9], [-3.22, 1.88, 20.51], [-4.86, 2.84, 21.21], [-3.18, 1.92, 22.45], [-3.24, 0.09, 23.12], [-1.97, 0.99, 24.26], [-4.84, 4.66, 6.79], [-6.45, 5.59, 7.42], [-3.22, 3.73, 8.08], [-6.46, 5.59, 9.39], [-3.22, 3.73, 10.05], [-4.84, 4.66, 10.69], [-3.23, 3.73, 12.0], [-4.84, 4.66, 12.66], [-6.46, 5.59, 13.32], [-4.84, 4.66, 14.64], [-6.46, 5.59, 15.29], [-3.23, 3.73, 15.95], [-6.46, 5.59, 17.27], [-3.23, 3.73, 17.93], [-4.84, 4.66, 18.59], [-3.24, 3.74, 19.9], [-4.85, 4.69, 20.54], [-6.45, 0.01, 21.21], [-4.83, 4.72, 22.6], [-4.84, 2.88, 23.08], [-3.17, 3.78, 23.86], [-12.91, 1.86, 6.79], [-1.61, 2.79, 7.42], [-11.29, 0.93, 8.08], [-1.61, 2.79, 9.39], [-11.29, 0.93, 10.05], [-12.91, 1.86, 10.69], [-11.3, 0.93, 12.0], [-0.0, 1.86, 12.66], [-1.61, 2.8, 13.32], [-0.0, 1.86, 14.64], [-1.61, 2.8, 15.29], [-11.3, 0.93, 15.95], [-1.61, 2.8, 17.27], [-11.3, 0.93, 17.93], [-0.0, 1.86, 18.59], [-11.29, 0.91, 19.88], [-0.01, 1.85, 20.56], [-1.64, 2.8, 21.17], [-0.13, 1.58, 22.63], [-12.86, 5.39, 23.1], [-11.27, 0.75, 23.81], [-1.61, 4.66, 6.79], [-3.23, 5.59, 7.42], [-12.91, 3.73, 8.08], [-3.23, 5.59, 9.39], [-12.91, 3.73, 10.05], [-1.61, 4.66, 10.69], [-0.0, 3.73, 12.0], [-1.61, 4.66, 12.66], [-3.23, 5.59, 13.32], [-1.61, 4.66, 14.64], [-3.23, 5.59, 15.29], [-0.0, 3.73, 15.95], [-3.23, 5.59, 17.27], [-0.0, 3.73, 17.93], [-1.61, 4.66, 18.59], [-12.91, 3.71, 19.87], [-1.59, 4.65, 20.55], [-3.27, 0.02, 21.19], [-1.69, 4.85, 22.56], [-1.58, 2.78, 23.12], [-0.01, 3.64, 22.6], [-11.36, 0.54, 43.29], [-6.75, 1.67, 43.61], [-9.02, 5.58, 43.25], [-10.05, 2.68, 42.71], [-7.56, 0.59, 42.48], [-6.5, 4.77, 42.16], [-11.53, 4.66, 41.37], [-10.34, 3.35, 41.12], [-7.96, 1.39, 40.93], [-8.91, 4.12, 40.4], [-10.89, 2.0, 40.09], [-6.57, 3.35, 39.93], [-9.22, 0.52, 38.74], [-11.33, 4.6, 38.64], [-6.83, 5.37, 38.29], [-7.76, 2.55, 37.87], [-11.87, 3.32, 37.53], [-10.69, 2.01, 37.23], [-9.33, 4.62, 36.61], [-8.15, 3.32, 36.31], [-12.26, 4.08, 35.98], [-6.73, 4.07, 35.56], [-8.69, 2.03, 35.21], [-10.8, 0.52, 35.1], [-7.02, 0.52, 33.89], [-9.12, 4.6, 33.78], [-11.08, 2.57, 33.43], [-12.02, 5.35, 33.01], [-9.67, 3.32, 32.68], [-8.49, 2.01, 32.37], [-7.13, 4.62, 31.75], [-12.4, 0.52, 31.45], [-10.05, 4.08, 31.12], [-10.99, 1.27, 30.7], [-6.52, 2.03, 30.37], [-8.63, 0.51, 30.26], [-11.33, 3.32, 29.02], [-7.01, 4.66, 28.8], [-8.96, 2.51, 28.56], [-9.92, 5.35, 28.16], [-7.53, 3.26, 27.83], [-12.76, 4.84, 27.48], [-11.34, 1.95, 26.73], [-10.23, 0.57, 26.61], [-7.86, 3.88, 26.21], [-8.74, 1.15, 25.85], [-10.86, 5.0, 25.44], [-12.9, 3.5, 25.22], [-4.9, 3.33, 43.29], [-0.3, 4.47, 43.61], [-2.56, 2.78, 43.25], [-3.6, 5.47, 42.71], [-1.11, 3.39, 42.48], [-0.05, 1.97, 42.16], [-5.08, 1.86, 41.37], [-3.88, 0.55, 41.12], [-1.51, 4.19, 40.93], [-2.46, 1.33, 40.4], [-4.43, 4.79, 40.09], [-0.12, 0.55, 39.93], [-2.76, 3.32, 38.74], [-4.87, 1.81, 38.64], [-0.38, 2.57, 38.29], [-1.31, 5.35, 37.87], [-5.41, 0.52, 37.53], [-4.23, 4.81, 37.23], [-2.88, 1.83, 36.61], [-1.69, 0.52, 36.31], [-5.8, 1.29, 35.98], [-0.28, 1.27, 35.56], [-2.23, 4.83, 35.21], [-4.34, 3.32, 35.1], [-0.56, 3.32, 33.89], [-2.67, 1.81, 33.78], [-4.63, 5.37, 33.43], [-5.56, 2.55, 33.01], [-3.21, 0.52, 32.68], [-2.03, 4.81, 32.37], [-0.67, 1.83, 31.75], [-5.95, 3.32, 31.45], [-3.6, 1.29, 31.12], [-4.53, 4.07, 30.7], [-0.05, 4.82, 30.36], [-2.13, 3.31, 30.26], [-4.79, 0.45, 29.11], [-0.49, 1.8, 28.83], [-2.46, 5.26, 28.49], [-3.29, 2.38, 28.23], [-1.07, 0.51, 27.75], [-6.31, 1.97, 27.68], [-4.96, 4.36, 26.91], [-3.76, 3.07, 26.66], [-1.4, 1.19, 26.14], [-2.46, 3.83, 25.76], [-4.39, 1.74, 25.67], [-6.46, 0.33, 25.86]], "relaxed_positions_A": [[-9.68, 1.86, 6.79], [-11.29, 2.79, 7.42], [-8.06, 0.93, 8.08], [-11.3, 2.79, 9.39], [-8.06, 0.93, 10.05], [-9.68, 1.86, 10.69], [-8.07, 0.93, 12.0], [-9.68, 1.86, 12.66], [-11.3, 2.8, 13.32], [-9.68, 1.86, 14.64], [-11.3, 2.8, 15.29], [-8.07, 0.93, 15.95], [-11.3, 2.8, 17.27], [-8.07, 0.93, 17.93], [-9.68, 1.86, 18.59], [-8.06, 0.95, 19.9], [-9.69, 1.87, 20.53], [-11.3, 2.7, 21.18], [-9.74, 1.96, 22.56], [-9.63, 0.05, 23.09], [-8.31, 1.1, 23.9], [-11.3, 4.66, 6.79], [-12.91, 5.59, 7.42], [-9.68, 3.73, 8.08], [-12.91, 5.59, 9.39], [-9.68, 3.73, 10.05], [-11.3, 4.66, 10.69], [-9.68, 3.73, 12.0], [-11.3, 4.66, 12.66], [0.0, 5.59, 13.32], [-11.3, 4.66, 14.64], [0.0, 5.59, 15.29], [-9.68, 3.73, 15.95], [0.0, 5.59, 17.27], [-9.68, 3.73, 17.93], [-11.3, 4.66, 18.59], [-9.68, 3.73, 19.91], [-11.3, 4.61, 20.57], [-12.85, 5.58, 21.19], [-11.06, 4.57, 22.59], [-11.42, 2.69, 23.19], [-9.45, 3.89, 24.25], [-6.45, 1.86, 6.79], [-8.07, 2.79, 7.42], [-4.84, 0.93, 8.08], [-8.07, 2.79, 9.39], [-4.84, 0.93, 10.05], [-6.45, 1.86, 10.69], [-4.84, 0.93, 12.0], [-6.46, 1.86, 12.66], [-8.07, 2.8, 13.32], [-6.46, 1.86, 14.64], [-8.07, 2.8, 15.29], [-4.84, 0.93, 15.95], [-8.07, 2.8, 17.27], [-4.84, 0.93, 17.93], [-6.46, 1.86, 18.59], [-4.85, 0.96, 19.9], [-6.46, 1.86, 20.57], [-8.07, 2.81, 21.24], [-6.47, 1.85, 22.57], [-6.45, 0.06, 23.43], [-4.64, 1.16, 23.87], [-8.07, 4.66, 6.79], [-9.68, 5.59, 7.42], [-6.45, 3.73, 8.08], [-9.68, 5.59, 9.39], [-6.45, 3.73, 10.05], [-8.07, 4.66, 10.69], [-6.46, 3.73, 12.0], [-8.07, 4.66, 12.66], [-9.68, 5.59, 13.32], [-8.07, 4.66, 14.64], [-9.68, 5.59, 15.29], [-6.46, 3.73, 15.95], [-9.68, 5.59, 17.27], [-6.46, 3.73, 17.93], [-8.07, 4.66, 18.59], [-6.46, 3.73, 19.9], [-8.05, 4.68, 20.55], [-9.65, 0.05, 21.21], [-8.09, 4.7, 22.56], [-8.08, 2.85, 23.17], [-6.47, 3.66, 23.82], [-3.23, 1.86, 6.79], [-4.84, 2.79, 7.42], [-1.61, 0.93, 8.08], [-4.84, 2.79, 9.39], [-1.61, 0.93, 10.05], [-3.23, 1.86, 10.69], [-1.61, 0.93, 12.0], [-3.23, 1.86, 12.66], [-4.84, 2.8, 13.32], [-3.23, 1.86, 14.64], [-4.84, 2.8, 15.29], [-1.61, 0.93, 15.95], [-4.84, 2.8, 17.27], [-1.61, 0.93, 17.93], [-3.23, 1.86, 18.59], [-1.62, 0.92, 19.91], [-3.23, 1.88, 20.53], [-4.86, 2.84, 21.23], [-3.18, 1.92, 22.48], [-3.24, 0.08, 23.16], [-1.94, 0.99, 24.28], [-4.84, 4.66, 6.79], [-6.45, 5.59, 7.42], [-3.22, 3.73, 8.08], [-6.46, 5.59, 9.39], [-3.22, 3.73, 10.05], [-4.84, 4.66, 10.69], [-3.23, 3.73, 12.0], [-4.84, 4.66, 12.66], [-6.46, 5.59, 13.32], [-4.84, 4.66, 14.64], [-6.46, 5.59, 15.29], [-3.23, 3.73, 15.95], [-6.46, 5.59, 17.27], [-3.23, 3.73, 17.93], [-4.84, 4.66, 18.59], [-3.24, 3.74, 19.9], [-4.85, 4.69, 20.56], [-6.45, 0.01, 21.2], [-4.83, 4.73, 22.62], [-4.84, 2.88, 23.11], [-3.17, 3.78, 23.9], [-12.91, 1.86, 6.79], [-1.61, 2.79, 7.42], [-11.29, 0.93, 8.08], [-1.61, 2.79, 9.39], [-11.29, 0.93, 10.05], [-12.91, 1.86, 10.69], [-11.3, 0.93, 12.0], [0.0, 1.86, 12.66], [-1.61, 2.8, 13.32], [0.0, 1.86, 14.64], [-1.61, 2.8, 15.29], [-11.3, 0.93, 15.95], [-1.61, 2.8, 17.27], [-11.3, 0.93, 17.93], [0.0, 1.86, 18.59], [-11.28, 0.91, 19.89], [-0.01, 1.86, 20.58], [-1.65, 2.79, 21.18], [-0.12, 1.58, 22.66], [-12.86, 5.4, 23.16], [-11.26, 0.74, 23.85], [-1.61, 4.66, 6.79], [-3.23, 5.59, 7.42], [-12.91, 3.73, 8.08], [-3.23, 5.59, 9.39], [-12.91, 3.73, 10.05], [-1.61, 4.66, 10.69], [0.0, 3.73, 12.0], [-1.61, 4.66, 12.66], [-3.23, 5.59, 13.32], [-1.61, 4.66, 14.64], [-3.23, 5.59, 15.29], [0.0, 3.73, 15.95], [-3.23, 5.59, 17.27], [0.0, 3.73, 17.93], [-1.61, 4.66, 18.59], [-12.91, 3.71, 19.87], [-1.59, 4.65, 20.58], [-3.27, 0.03, 21.21], [-1.7, 4.84, 22.59], [-1.58, 2.79, 23.16], [-0.01, 3.64, 22.58], [-11.36, 0.53, 43.34], [-6.75, 1.66, 43.66], [-9.02, 5.56, 43.3], [-10.05, 2.66, 42.76], [-7.56, 0.58, 42.53], [-6.5, 4.75, 42.21], [-11.53, 4.64, 41.42], [-10.34, 3.34, 41.17], [-7.96, 1.38, 40.98], [-8.91, 4.11, 40.45], [-10.89, 1.98, 40.15], [-6.57, 3.33, 39.98], [-9.22, 0.51, 38.79], [-11.33, 4.59, 38.69], [-6.83, 5.35, 38.34], [-7.76, 2.54, 37.92], [-11.87, 3.3, 37.58], [-10.69, 2.0, 37.28], [-9.33, 4.61, 36.66], [-8.15, 3.3, 36.36], [-12.26, 4.07, 36.03], [-6.73, 4.05, 35.61], [-8.69, 2.02, 35.26], [-10.8, 0.51, 35.15], [-7.02, 0.51, 33.94], [-9.12, 4.59, 33.83], [-11.09, 2.56, 33.48], [-12.02, 5.34, 33.06], [-9.67, 3.3, 32.73], [-8.49, 2.0, 32.43], [-7.13, 4.61, 31.8], [-12.4, 0.51, 31.5], [-10.06, 4.07, 31.17], [-10.99, 1.26, 30.75], [-6.52, 2.01, 30.43], [-8.63, 0.49, 30.3], [-11.33, 3.31, 29.04], [-7.0, 4.62, 28.9], [-8.96, 2.49, 28.62], [-9.92, 5.33, 28.22], [-7.52, 3.23, 27.9], [-12.77, 4.82, 27.53], [-11.34, 1.93, 26.78], [-10.22, 0.55, 26.67], [-7.86, 3.87, 26.29], [-8.73, 1.14, 25.92], [-10.86, 4.99, 25.5], [-12.89, 3.5, 25.22], [-4.9, 3.32, 43.34], [-0.3, 4.45, 43.66], [-2.56, 2.77, 43.3], [-3.6, 5.46, 42.76], [-1.11, 3.37, 42.53], [-0.05, 1.96, 42.21], [-5.08, 1.85, 41.42], [-3.88, 0.54, 41.17], [-1.51, 4.17, 40.98], [-2.46, 1.31, 40.45], [-4.43, 4.78, 40.15], [-0.12, 0.54, 39.98], [-2.76, 3.3, 38.79], [-4.87, 1.79, 38.69], [-0.38, 2.56, 38.34], [-1.31, 5.34, 37.92], [-5.41, 0.51, 37.58], [-4.23, 4.79, 37.28], [-2.88, 1.81, 36.66], [-1.69, 0.51, 36.36], [-5.8, 1.27, 36.03], [-0.28, 1.26, 35.61], [-2.23, 4.81, 35.26], [-4.34, 3.3, 35.15], [-0.56, 3.3, 33.94], [-2.67, 1.79, 33.83], [-4.63, 5.35, 33.48], [-5.56, 2.54, 33.06], [-3.21, 0.51, 32.73], [-2.03, 4.79, 32.43], [-0.67, 1.81, 31.8], [-5.95, 3.3, 31.5], [-3.6, 1.27, 31.17], [-4.53, 4.05, 30.75], [-0.05, 4.81, 30.41], [-2.12, 3.29, 30.29], [-4.8, 0.43, 29.15], [-0.49, 1.78, 28.89], [-2.46, 5.24, 28.55], [-3.29, 2.36, 28.29], [-1.08, 0.49, 27.81], [-6.31, 1.94, 27.74], [-4.96, 4.37, 27.0], [-3.77, 3.07, 26.73], [-1.42, 1.17, 26.21], [-2.46, 3.82, 25.83], [-4.42, 1.77, 25.72], [-6.45, 0.32, 25.88]], "largest_force_eV_per_A": 0.045}, "notes_on_the_results": {"warnings": ["The joined cell has rearranged, moving an atom of Li in Li₂O by 1.3 Å, and another search could end elsewhere."]}, "run_times": ["structure search with the learned potential PET-MAD and D3 (264 atoms): 878 s on 16 vCPUs (AMD EPYC).", "r²SCAN+rVV10 potentials and edges of a bulk crystal in our DFT code, 2 runs (3 to 12 atoms): 4 to 10 s each on 16 vCPUs (AMD EPYC, Intel Xeon).", "HSE06 band edges of a bulk crystal in our DFT code, 2 runs (3 to 12 atoms): 4 to 11 s each on 16 vCPUs (AMD EPYC).", "r²SCAN+rVV10 relaxation of a slab in our DFT code, 3 runs (96 to 264 atoms): 84 to 1,465 s each on 16 vCPUs (AMD EPYC).", "r²SCAN+rVV10 single point of a slab in our DFT code, 3 runs (96 to 264 atoms): 58 to 367 s each on 16 vCPUs (AMD EPYC)."]}